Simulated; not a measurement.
{"formula": "Mg3MnN3", "space_group": "P6_3/mmc", "property": "effective masses", "method": {"name": "r²SCAN without spin–orbit coupling or phonons, as the bare bands' conductivity masses, averaged over each edge's carriers at 300 K", "program": "The DFT code and BoltzTraP2 26.3.1", "known_error": "We have no test on magnets, whose masses depend strongly on the functional."}, "notes": ["A carrier's mass is the harmonic mean over directions.", "The distance to the next band is the least at one k-point, among the states within 0.1 eV of the edge.", "The moments are held in their order, which a real crystal may have lost at 300 K. Another order, even of nearly the same energy, can halve or double a heavy mass.", "Values are capped at 50 mₑ. A heavier mass is only rough, and the interpolation's noise can make it far too light.", "The remaining notes are on the crystal's structure and ground state.", "r²SCAN can choose the wrong magnetic order, or give one to a crystal that really has none."], "caution": "Some of these results are doubtful; see the notes after them.", "structure": {"cell": {"a": 6.857, "c": 4.302}, "sites": [["Mg", "6h", 0.8284, 0.6568, 0.25], ["Mn", "2c", "1/3", "2/3", 0.25], ["N", "6h", 0.1848, 0.3696, 0.25]], "relaxed_in": "r²SCAN", "starting_structure": "a guess, made by putting other elements into another crystal's structure, and relaxing or resizing it with learned potentials"}, "values": {"electron_mass_mₑ": 2.2, "electron_masses_by_direction_mₑ": {"in the ab plane": 2.0, "along c": 2.8}, "electron_density_of_states_mass_mₑ": 5.7, "effective_density_of_conduction_states_at_300_K_per_cm3": 3.4e+20, "conduction_bottom_at": "M", "distance_to_the_next_conduction_band_of_its_spin_eV": 0.31, "hole_mass_mₑ": 0.57, "hole_masses_by_direction_mₑ": {"in the ab plane": "over 50", "along c": 0.19}, "hole_density_of_states_mass_mₑ": 5.4, "effective_density_of_valence_states_at_300_K_per_cm3": 3.1e+20, "valence_top_at": "H", "distance_to_the_next_valence_band_of_its_spin_eV": 0.07}, "ground_state": {"method": "r²SCAN", "program": "dft", "energy_above_hull_meV_per_atom": 119, "magnetic_order": "antiferromagnetic"}, "notes_on_the_results": {"notes": ["Holes, whose edge lies at H: 70 mₑ in the ab plane and 0.19 along c, with a harmonic mean of 0.57. Their density-of-states mass, with all bands and valleys, is 5.40 mₑ. At the edge's own wavevector, the next band of its spin lies 0.12 eV lower. Among the states within 0.1 eV of the edge, that vertical distance falls to about 0.07 eV.", "HSE06 puts the conduction bottom at L, so the electrons' masses may differ from these.", "HSE06 puts the valence top at L, so the holes' masses may differ from these.", "The remaining notes are on the crystal's structure and ground state.", "The crystal's relaxation began in space group P6_3/m with 14 atoms in the primitive cell, and ended within 0.03 Å of the higher symmetry of space group P6_3/mmc.", "Another structure of this formula, one built by analogy with a form of Ca₃MnN₃, in space group Cmcm, lies 36 meV per atom below the crystal.", "Without a U, the gap in r²SCAN of a compound with moments on an open d shell can be several times too narrow."]}, "run_times": {"this_property": ["r²SCAN single point with band energies, 6 runs (14 atoms, 324 k-points, spin-polarised): from 13 s (bands at 48 k-points) to 32 s (bands at 320 k-points) on 16 vCPUs (AMD EPYC), summing to 2.3 min.", "BoltzTraP2, band interpolation and Boltzmann transport (14 atoms, 12 bands, 735 irreducible k-points): 57 s on 4 vCPUs (AMD EPYC).", "Together these used 40 vCPU-minutes."]}}